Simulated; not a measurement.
{"material": "R-3m RbLuO₂(0001) on P-4m2 AlInP₂(100) [zincblende (110)]", "family": "junctions of semiconductors and insulators", "design": {"substrate": "AlInP2", "film": "RbLuO2", "fit": 1}, "method": "One abrupt interface between two stoichiometric slabs in vacuum, at 0 K, with the film strained to the substrate. Indices are on the axes of each space group's standard setting. Each crystal was relaxed beforehand in r²SCAN+rVV10 in VASP. The learned potential PET-MAD ranked its faces and endings, and with D3 chose the arrangement, and but for magnetic metals and some other magnets set the film's thinning and inner displacements and each slab's far face, which DFT holds as they are. r²SCAN+rVV10 in our DFT code (PAW, 480 eV, dipole correction) relaxed up to 6 Å on each side of the interface, and the same atoms of each slab alone, for up to three pairs of endings. The values are those of the pair with the highest work of separation less the cost of its two cuts, which is the potential's less what the bare slabs gain in DFT. Band edges are those of the unstrained bulk crystals in HSE06, plus any spin–orbit shift from r²SCAN in VASP, lined up by the atoms' potentials in each slab's middle, and followed to the interface along any field there.", "check_against_measurements": {"summary": "The valence offsets were compared with published measurements on 103 pairs, whatever face was measured, and the conduction offsets on 40, many of them derived from measured gaps. They were 0.91 and 0.93 eV off (root mean square). Half of the valence offsets were within 0.38 eV, but 19 missed by over 1 eV, and the worst by 3.9 eV. Sorted afterwards, those with a face that is said to be made neutral by a partly filled plane, or with a warning of a field, did no better than predicting no change, and those with a gap of over 6 eV were about 1.2 eV off. The work and the dipole are unchecked. About a fifth of the library was added after this comparison: most of its magnets, ordered alloys and semimetals, every crystal of over 24 atoms, and those with Pr, Nd or a noble gas.", "properties": {"valence offset": {"bar": "missed, with a mean error in a change of 0.92 eV, against a bar of 0.35 and 1.76 for predicting no change", "least_change_taken_as_resolved": "0.95 eV"}, "conduction offset": {"bar": "missed, with a mean error in a change of 0.70 eV, against a bar of 0.35 and 1.42 for predicting no change", "least_change_taken_as_resolved": "0.95 eV"}}}, "known_limit": "Where our DFT code holds a lanthanide's 4f shell in the core, it uses pslibrary's PAW files with an added f projector. That projector was set by agreement with VASP, so a repeat in VASP isn't wholly independent.", "warnings": ["Under this face, AlInP₂'s ordered cell has planes with unlike shares of In and Al, where a random alloy's are alike. So its bare levels and the values belong to this ordering and ending, and needn't be the alloy's.", "The 4f electrons of Lu are held in the core, as for a trivalent atom, by pslibrary's PAW files with an added f projector that was set by agreement with VASP.", "AlInP₂ is a small ordered cell, which stands for a crystal whose mixed atoms are usually disordered. Its gap and band edges may differ from a random one's by a few tenths of an eV.", "Nothing tests how far the two crystals would react in time, or whether this interface could be grown. Other faces, endings or oxygen contents can give very different values."], "caution": "Some of these results are doubtful; see the notes after them.", "substrate": {"formula": "AlInP2", "space_group": "P-4m2", "lattice_lengths_A": [4.0, 4.0, 5.688], "face": "(100)", "cells_in_the_ending": 1, "outer_planes_before_relaxing": "AlP, InP at 2.0 Å", "on_the_relaxed_bare_face": "each element's outermost atom lies at a depth of 0.0 Å for P, 0.7 Å for Al and 2.1 Å for In", "hse06_gap_eV": 2.19, "r2scan_rvv10_gap_without_spin_orbit_coupling_eV": 1.84, "spin_orbit_coupling_included": true, "bare_ionisation_energy_eV": 5.94, "bare_electron_affinity_eV": 3.76}, "film": {"formula": "RbLuO2", "space_group": "R-3m", "lattice_lengths_A": [3.366, 3.366, 19.334], "face": "(0001)", "cells_in_the_ending": 2, "outer_planes_before_relaxing": "Rb, O₂ at 2.1 Å", "on_the_relaxed_bare_face": "each element's outermost atom lies at a depth of 0.0 Å for Rb, 1.8 Å for O and 2.9 Å for Lu", "note": "The lattice lengths are the unstrained crystal's, and the bare levels the strained film's.", "hse06_gap_eV": 5.17, "r2scan_rvv10_gap_without_spin_orbit_coupling_eV": 4.17, "spin_orbit_coupling_included": true, "bare_ionisation_energy_eV": 2.05, "bare_electron_affinity_eV": -3.12}, "fit": "12 cells of RbLuO₂(0001) on 5 of AlInP₂(100), with [11-20] along [02-1], in 113.7 Å² and 244 atoms; the film is strained by −0.6% and −2.8% in the plane and +0.8% along its normal", "values": {"valence_offset_eV": 0.93, "conduction_offset_eV": 3.91, "work_of_separation_J_per_m2": 0.32, "shortest_distance_across_A": 3.52, "interface_dipole_eV": -2.97, "alignment": "staggered (type II), with the lower conduction edge in AlInP₂ and the higher valence edge in RbLuO₂"}, "standard_errors": {}, "definitions": {"valence_offset_eV": "The film's valence edge less the substrate's.", "conduction_offset_eV": "The film's conduction edge less the substrate's.", "work_of_separation_J_per_m2": "The energy to part the interface into two relaxed slabs, with the film still strained.", "shortest_distance_across_A": "The shortest distance between an atom of the substrate and one of the film.", "interface_dipole_eV": "How far joining raises the film's levels against the substrate's, from where a common vacuum level puts them."}, "search": ["the learned potential PET-MAD, with D3's dispersion, relaxed 32 placings of 2 pairs of endings, and has a work of separation of 0.62 J/m² for this one", "AlInP₂ ends, before relaxing and in one cell of its face, in AlP, InP at 2.0 Å", "RbLuO₂(0001) is made neutral by a partly filled outer plane, and ends, before relaxing and in 2 cells of its face, in Rb, O₂ at 2.1 Å", "AlInP₂'s indices are on its ordered cell's axes, and its (100) is the (110) face of its parent zincblende"], "other_endings": ["in the same DFT with AlInP₂ ending in InP, AlP at 2.0 Å, which ranks 0.04 J/m² behind: valence offset +1.22 eV, conduction offset +4.20 eV, dipole −2.50 eV and work of separation 0.28 J/m², with a bare ionisation energy of 5.78 eV for AlInP₂ and Rb–P nearest across (its joined cell's furthest atom, of In, moved 0.67 Å; less sure, for a field in a slab, next to no gap in the joined cell and states deep in a bare slab's gap)"], "bonding": "shortest distance across 3.52 Å (Rb–P, the film's atom first); contacts within 1.17 times their covalent radii and 0.7 Å of both atoms' shortest: Rb–P 5.3 per nm² at 3.52–3.75 Å, Rb–Al 0.9 per nm² at 3.93 Å", "structure": {"cell_A": [[-7.999, 5.688, 0.0], [-4.0, -11.376, 0.0], [0.0, 0.0, 53.76]], "symbols": "In P Al P In P Al P In P Al P In P Al P In P Al P In P Al P In P Al P In P Al P In P Al P In P Al P In P Al P In P Al P In P Al P In P Al P In P Al P In P Al P In P Al P In P Al P In P Al P In P Al P In P Al P In P Al P In P Al P In P Al P In P Al P Rb O O Lu Lu O O Rb Rb O O Lu Lu O O Rb Rb O O Lu Lu O O Rb Rb O O Lu Lu O O Rb Rb O O Lu Lu O O Rb Rb O O Lu Lu O O Rb Rb O O Lu Lu O O Rb Rb O O Lu Lu O O Rb Rb O O Lu Lu O O Rb Rb O O Lu Lu O O Rb Rb O O Lu Lu O O Rb Rb O O Lu Lu O O Rb Rb O O Lu Lu O O Rb Rb O O Lu Lu O O Rb Rb O O Lu Lu O O Rb Rb O O Lu Lu O O Rb Rb O O Lu Lu O O Rb Rb O O Lu Lu O O Rb", "substrate_atoms": 100, "positions_from_the_learned_potential_A": [[-8.01, -6.11, 7.2], [-6.0, -1.75, 6.62], [-6.0, -2.87, 8.7], [-8.0, -4.16, 8.75], [-8.0, -5.71, 10.79], [-6.0, -1.58, 10.75], [-6.0, -2.84, 12.76], [-8.0, -4.14, 12.76], [-8.0, -5.69, 14.76], [-6.0, -1.55, 14.76], [-6.0, -2.84, 16.76], [-8.0, -4.14, 16.76], [-8.0, -5.69, 18.76], [-6.0, -1.55, 18.76], [-6.0, -2.86, 20.71], [-8.0, -4.15, 20.81], [-8.02, -5.66, 22.85], [-6.01, -1.52, 22.72], [-6.03, -3.25, 24.25], [-8.01, -4.24, 25.06], [-8.01, -0.42, 7.2], [-6.0, 3.94, 6.62], [-6.0, 2.82, 8.7], [-8.0, 1.53, 8.75], [-8.0, -0.02, 10.79], [-6.0, 4.11, 10.75], [-6.0, 2.84, 12.76], [-8.0, 1.55, 12.76], [-8.0, -0.0, 14.76], [-6.0, 4.14, 14.76], [-6.0, 2.84, 16.76], [-8.0, 1.55, 16.76], [-8.0, -0.0, 18.76], [-6.0, 4.14, 18.76], [-6.0, 2.83, 20.71], [-8.0, 1.54, 20.8], [-8.01, 0.03, 22.84], [-6.0, 4.16, 22.71], [-6.01, 2.46, 24.29], [-8.02, 1.47, 25.02], [-4.01, -6.11, 7.2], [-2.0, -1.75, 6.62], [-2.0, -2.87, 8.7], [-4.0, -4.16, 8.75], [-4.0, -5.71, 10.79], [-2.0, -1.58, 10.75], [-2.0, -2.84, 12.76], [-4.0, -4.14, 12.76], [-4.0, -5.69, 14.76], [-2.0, -1.55, 14.76], [-2.0, -2.84, 16.76], [-4.0, -4.14, 16.76], [-4.0, -5.69, 18.76], [-2.0, -1.55, 18.76], [-2.0, -2.86, 20.71], [-4.0, -4.15, 20.8], [-3.99, -5.68, 22.83], [-2.01, -1.51, 22.7], [-2.01, -3.21, 24.25], [-4.01, -4.22, 24.99], [-4.01, -0.42, 7.2], [-6.0, -7.44, 6.62], [-6.0, -8.56, 8.7], [-4.0, 1.53, 8.75], [-4.0, -0.02, 10.79], [-6.0, -7.27, 10.75], [-6.0, -8.53, 12.76], [-4.0, 1.55, 12.76], [-4.0, -0.0, 14.76], [-6.0, -7.24, 14.76], [-6.0, -8.53, 16.76], [-4.0, 1.55, 16.76], [-4.0, -0.0, 18.76], [-6.0, -7.24, 18.76], [-6.01, -8.55, 20.7], [-4.0, 1.53, 20.82], [-4.01, 0.03, 22.88], [-6.01, -7.19, 22.69], [-6.03, -8.9, 24.22], [-4.0, 1.49, 25.08], [-8.01, 5.27, 7.2], [-10.0, -1.75, 6.62], [-10.0, -2.87, 8.7], [-4.0, -9.85, 8.75], [-8.0, 5.67, 10.79], [-10.0, -1.58, 10.75], [-10.0, -2.84, 12.76], [-4.0, -9.83, 12.76], [0.0, 0.0, 14.76], [-10.0, -1.55, 14.76], [-10.0, -2.84, 16.76], [-4.0, -9.83, 16.76], [0.0, 0.0, 18.76], [-10.0, -1.55, 18.76], [-10.0, -2.86, 20.71], [-4.0, -9.84, 20.8], [-4.0, -11.37, 22.81], [-9.99, -1.53, 22.7], [-9.99, -3.21, 24.28], [-4.02, -9.89, 24.95], [-8.28, -7.52, 47.14], [-5.3, 2.4, 45.19], [-9.03, -5.74, 45.26], [-7.09, -5.83, 44.16], [-6.1, 4.1, 44.05], [-8.19, -7.41, 42.91], [-7.22, 2.51, 42.95], [-8.97, -5.67, 40.86], [-5.3, 2.38, 40.86], [-6.09, 4.12, 38.74], [-7.09, -5.84, 38.74], [-7.19, 2.54, 37.61], [-8.19, -7.41, 37.61], [-8.96, -5.67, 36.48], [-5.3, 2.39, 36.48], [-7.08, -5.83, 34.36], [-6.08, 4.12, 34.36], [-8.19, -7.42, 32.36], [-7.17, 2.57, 32.31], [-5.3, 2.39, 31.07], [-8.95, -5.66, 31.2], [-7.08, -5.84, 30.09], [-6.02, 4.2, 30.0], [-8.01, -7.19, 28.02], [-7.61, -0.88, 47.14], [-8.63, -2.34, 45.19], [-8.36, 0.9, 45.26], [-6.42, 0.8, 44.16], [-9.44, -0.64, 44.05], [-7.52, -0.77, 42.91], [-10.55, -2.23, 42.95], [-8.3, 0.96, 40.86], [-8.64, -2.36, 40.86], [-9.42, -0.62, 38.74], [-6.42, 0.8, 38.74], [-10.52, -2.2, 37.61], [-7.52, -0.78, 37.61], [-8.3, 0.97, 36.48], [-8.63, -2.35, 36.48], [-6.41, 0.8, 34.36], [-9.41, -0.62, 34.36], [-7.52, -0.78, 32.36], [-10.51, -2.17, 32.32], [-8.63, -2.36, 31.07], [-8.29, 0.98, 31.18], [-6.41, 0.79, 30.09], [-9.36, -0.56, 30.02], [-7.38, -0.59, 28.03], [-5.61, -9.42, 47.14], [-2.64, 0.5, 45.19], [-6.36, -7.64, 45.26], [-4.42, -7.73, 44.16], [-3.44, 2.2, 44.05], [-5.52, -9.3, 42.91], [-4.55, 0.62, 42.95], [-6.3, -7.57, 40.86], [-2.64, 0.49, 40.86], [-3.42, 2.22, 38.74], [-4.42, -7.73, 38.74], [-4.53, 0.65, 37.61], [-5.53, -9.31, 37.61], [-6.3, -7.57, 36.48], [-2.63, 0.49, 36.48], [-4.41, -7.73, 34.36], [-3.41, 2.23, 34.36], [-5.53, -9.31, 32.36], [-4.5, 0.68, 32.33], [-2.64, 0.48, 31.11], [-6.28, -7.56, 31.17], [-4.43, -7.76, 30.06], [-3.37, 2.28, 30.02], [-5.62, -9.47, 28.05], [-4.95, -2.78, 47.14], [-5.97, -4.24, 45.19], [-5.69, -1.0, 45.26], [-3.76, -1.09, 44.16], [-6.77, -2.54, 44.05], [-4.86, -2.67, 42.91], [-7.88, -4.12, 42.95], [-5.64, -0.93, 40.86], [-5.97, -4.25, 40.86], [-6.75, -2.52, 38.74], [-3.75, -1.1, 38.74], [-7.86, -4.09, 37.61], [-4.86, -2.67, 37.61], [-5.63, -0.93, 36.48], [-5.96, -4.25, 36.48], [-3.75, -1.09, 34.36], [-6.75, -2.51, 34.36], [-4.86, -2.68, 32.36], [-7.83, -4.06, 32.33], [-5.97, -4.25, 31.08], [-5.62, -0.91, 31.2], [-3.75, -1.1, 30.09], [-6.69, -2.44, 30.01], [-4.75, -2.54, 28.07], [-10.95, -5.62, 47.14], [-7.97, 4.3, 45.19], [-3.69, -9.53, 45.26], [-9.75, -3.94, 44.16], [-0.77, 0.31, 44.05], [-10.86, -5.51, 42.91], [-1.88, -1.28, 42.95], [-3.64, -9.47, 40.86], [-7.97, 4.28, 40.86], [-0.75, 0.33, 38.74], [-9.75, -3.94, 38.74], [-1.86, -1.25, 37.61], [-10.86, -5.52, 37.61], [-3.63, -9.46, 36.48], [-7.96, 4.28, 36.48], [-9.75, -3.94, 34.36], [-0.75, 0.33, 34.36], [-10.86, -5.52, 32.35], [-1.83, -1.23, 32.32], [-7.96, 4.27, 31.06], [-3.62, -9.45, 31.18], [-9.74, -3.95, 30.1], [-0.7, 0.38, 30.03], [-10.72, -5.32, 28.03], [-2.28, -4.68, 47.14], [-3.3, -6.13, 45.19], [-3.03, -2.9, 45.26], [-1.09, -2.99, 44.16], [-4.1, -4.43, 44.05], [-2.19, -4.56, 42.91], [-5.22, -6.02, 42.95], [-2.97, -2.83, 40.86], [-3.3, -6.15, 40.86], [-4.09, -4.41, 38.74], [-1.09, -2.99, 38.74], [-5.19, -5.99, 37.61], [-2.19, -4.57, 37.61], [-2.96, -2.83, 36.48], [-3.3, -6.14, 36.48], [-1.08, -2.99, 34.36], [-4.08, -4.41, 34.36], [-2.2, -4.58, 32.35], [-5.17, -5.97, 32.32], [-3.3, -6.16, 31.08], [-2.95, -2.82, 31.18], [-1.09, -3.01, 30.07], [-4.04, -4.35, 30.02], [-2.19, -4.62, 28.02]], "relaxed_positions_A": [[-8.01, -6.11, 7.2], [-6.0, -1.75, 6.62], [-6.0, -2.87, 8.7], [-8.0, -4.16, 8.75], [-8.0, -5.71, 10.79], [-6.0, -1.58, 10.75], [-6.0, -2.84, 12.76], [-8.0, -4.14, 12.76], [-8.0, -5.69, 14.76], [-6.0, -1.55, 14.76], [-6.0, -2.84, 16.76], [-8.0, -4.14, 16.76], [-8.0, -5.69, 18.76], [-6.0, -1.55, 18.76], [-6.0, -2.86, 20.74], [-8.0, -4.16, 20.8], [-8.02, -5.64, 22.9], [-6.01, -1.53, 22.73], [-6.03, -3.29, 24.27], [-8.02, -4.24, 25.07], [-8.01, -0.42, 7.2], [-6.0, 3.94, 6.62], [-6.0, 2.82, 8.7], [-8.0, 1.53, 8.75], [-8.0, -0.02, 10.79], [-6.0, 4.11, 10.75], [-6.0, 2.84, 12.76], [-8.0, 1.55, 12.76], [-8.0, 0.0, 14.76], [-6.0, 4.14, 14.76], [-6.0, 2.84, 16.76], [-8.0, 1.55, 16.76], [-8.0, 0.0, 18.76], [-6.0, 4.14, 18.76], [-6.0, 2.83, 20.74], [-8.0, 1.53, 20.8], [-8.01, 0.04, 22.88], [-6.0, 4.14, 22.73], [-6.01, 2.42, 24.3], [-8.02, 1.46, 25.04], [-4.01, -6.11, 7.2], [-2.0, -1.75, 6.62], [-2.0, -2.87, 8.7], [-4.0, -4.16, 8.75], [-4.0, -5.71, 10.79], [-2.0, -1.58, 10.75], [-2.0, -2.84, 12.76], [-4.0, -4.14, 12.76], [-4.0, -5.69, 14.76], [-2.0, -1.55, 14.76], [-2.0, -2.84, 16.76], [-4.0, -4.14, 16.76], [-4.0, -5.69, 18.76], [-2.0, -1.55, 18.76], [-2.01, -2.86, 20.74], [-4.0, -4.16, 20.8], [-4.0, -5.66, 22.88], [-2.02, -1.52, 22.71], [-2.02, -3.25, 24.26], [-4.01, -4.23, 25.02], [-4.01, -0.42, 7.2], [-6.0, -7.44, 6.62], [-6.0, -8.56, 8.7], [-4.0, 1.53, 8.75], [-4.0, -0.02, 10.79], [-6.0, -7.27, 10.75], [-6.0, -8.53, 12.76], [-4.0, 1.55, 12.76], [-4.0, 0.0, 14.76], [-6.0, -7.24, 14.76], [-6.0, -8.53, 16.76], [-4.0, 1.55, 16.76], [-4.0, 0.0, 18.76], [-6.0, -7.24, 18.76], [-6.01, -8.55, 20.73], [-4.0, 1.52, 20.81], [-4.02, 0.05, 22.91], [-6.02, -7.21, 22.7], [-6.03, -8.95, 24.24], [-4.0, 1.47, 25.08], [-8.01, 5.27, 7.2], [-10.0, -1.75, 6.62], [-10.0, -2.87, 8.7], [-4.0, -9.85, 8.75], [-8.0, 5.67, 10.79], [-10.0, -1.58, 10.75], [-10.0, -2.84, 12.76], [-4.0, -9.83, 12.76], [0.0, 0.0, 14.76], [-10.0, -1.55, 14.76], [-10.0, -2.84, 16.76], [-4.0, -9.83, 16.76], [0.0, 0.0, 18.76], [-10.0, -1.55, 18.76], [-10.0, -2.86, 20.74], [-4.0, -9.85, 20.79], [-4.0, -11.36, 22.86], [-10.0, -1.53, 22.71], [-10.0, -3.25, 24.28], [-4.02, -9.91, 24.98], [-8.28, -7.53, 47.16], [-5.3, 2.39, 45.2], [-9.02, -5.75, 45.27], [-7.09, -5.84, 44.18], [-6.1, 4.09, 44.07], [-8.19, -7.41, 42.93], [-7.22, 2.5, 42.96], [-8.97, -5.68, 40.88], [-5.3, 2.38, 40.88], [-6.09, 4.11, 38.76], [-7.09, -5.84, 38.76], [-7.19, 2.53, 37.63], [-8.19, -7.42, 37.63], [-8.96, -5.68, 36.5], [-5.3, 2.38, 36.5], [-7.08, -5.84, 34.38], [-6.08, 4.11, 34.38], [-8.19, -7.43, 32.3], [-7.16, 2.57, 32.25], [-5.29, 2.38, 31.06], [-8.95, -5.66, 31.2], [-7.08, -5.85, 30.1], [-6.02, 4.19, 30.0], [-8.04, -7.24, 28.09], [-7.61, -0.89, 47.16], [-8.63, -2.35, 45.2], [-8.36, 0.89, 45.27], [-6.42, 0.8, 44.18], [-9.44, -0.65, 44.07], [-7.52, -0.78, 42.93], [-10.55, -2.24, 42.96], [-8.3, 0.95, 40.88], [-8.64, -2.36, 40.88], [-9.42, -0.63, 38.76], [-6.42, 0.79, 38.76], [-10.52, -2.21, 37.63], [-7.52, -0.78, 37.63], [-8.3, 0.96, 36.5], [-8.63, -2.36, 36.5], [-6.41, 0.8, 34.38], [-9.41, -0.63, 34.38], [-7.53, -0.79, 32.31], [-10.5, -2.17, 32.26], [-8.63, -2.36, 31.07], [-8.28, 0.97, 31.19], [-6.42, 0.78, 30.09], [-9.35, -0.56, 30.01], [-7.4, -0.62, 28.09], [-5.61, -9.42, 47.16], [-2.63, 0.5, 45.2], [-6.36, -7.64, 45.27], [-4.42, -7.74, 44.18], [-3.44, 2.2, 44.07], [-5.52, -9.31, 42.93], [-4.55, 0.61, 42.96], [-6.3, -7.58, 40.88], [-2.64, 0.48, 40.88], [-3.42, 2.22, 38.76], [-4.42, -7.74, 38.76], [-4.52, 0.64, 37.63], [-5.52, -9.32, 37.63], [-6.3, -7.57, 36.5], [-2.63, 0.49, 36.5], [-4.41, -7.74, 34.38], [-3.41, 2.22, 34.38], [-5.53, -9.32, 32.31], [-4.5, 0.67, 32.27], [-2.63, 0.48, 31.09], [-6.28, -7.56, 31.19], [-4.43, -7.76, 30.07], [-3.36, 2.28, 30.01], [-5.52, -9.34, 28.12], [-4.95, -2.79, 47.16], [-5.97, -4.24, 45.2], [-5.69, -1.01, 45.27], [-3.75, -1.1, 44.18], [-6.77, -2.54, 44.07], [-4.86, -2.67, 42.93], [-7.88, -4.13, 42.96], [-5.64, -0.94, 40.88], [-5.97, -4.26, 40.88], [-6.75, -2.52, 38.76], [-3.75, -1.1, 38.76], [-7.86, -4.1, 37.63], [-4.86, -2.68, 37.63], [-5.63, -0.94, 36.5], [-5.96, -4.25, 36.5], [-3.75, -1.1, 34.38], [-6.75, -2.52, 34.38], [-4.86, -2.69, 32.31], [-7.83, -4.07, 32.26], [-5.96, -4.26, 31.08], [-5.62, -0.92, 31.2], [-3.75, -1.11, 30.1], [-6.69, -2.45, 30.01], [-4.75, -2.56, 28.12], [-10.95, -5.63, 47.16], [-7.97, 4.29, 45.2], [-3.69, -9.54, 45.27], [-9.75, -3.94, 44.18], [-0.77, 0.3, 44.07], [-10.86, -5.52, 42.93], [-1.88, -1.29, 42.96], [-3.64, -9.47, 40.88], [-7.97, 4.27, 40.88], [-0.75, 0.32, 38.76], [-9.75, -3.95, 38.76], [-1.86, -1.26, 37.63], [-10.86, -5.52, 37.63], [-3.63, -9.47, 36.5], [-7.96, 4.28, 36.5], [-9.75, -3.94, 34.38], [-0.75, 0.32, 34.38], [-10.86, -5.54, 32.3], [-1.83, -1.23, 32.26], [-7.96, 4.27, 31.06], [-3.62, -9.45, 31.19], [-9.75, -3.96, 30.09], [-0.69, 0.38, 30.02], [-10.72, -5.37, 28.09], [-2.28, -4.68, 47.16], [-3.3, -6.14, 45.2], [-3.03, -2.9, 45.27], [-1.09, -3.0, 44.18], [-4.1, -4.44, 44.07], [-2.19, -4.57, 42.93], [-5.22, -6.03, 42.96], [-2.97, -2.84, 40.88], [-3.3, -6.16, 40.88], [-4.09, -4.42, 38.76], [-1.09, -3.0, 38.76], [-5.19, -6.0, 37.63], [-2.19, -4.58, 37.63], [-2.96, -2.83, 36.5], [-3.3, -6.15, 36.5], [-1.08, -3.0, 34.38], [-4.08, -4.42, 34.38], [-2.19, -4.59, 32.3], [-5.16, -5.97, 32.26], [-3.3, -6.16, 31.07], [-2.95, -2.82, 31.19], [-1.09, -3.02, 30.08], [-4.03, -4.35, 30.02], [-2.13, -4.53, 28.1]], "largest_force_eV_per_A": 0.05}, "notes_on_the_results": {"warnings": ["Alone, the slab of RbLuO₂ carries a field, by which its bare levels were moved 0.14 eV.", "Alone, the slab of RbLuO₂ has states deep in its gap, as a face that isn't fully reconstructed does. Its bare levels, the dipole and the work may therefore be far from a real surface's, and so may the line-up where the crystals hardly bond.", "The joined cell has next to no gap in r²SCAN, so the offsets depend on how the states there are filled."]}, "run_times": ["structure search with the learned potential PET-MAD and D3 (244 atoms): 525 s on 16 vCPUs (AMD EPYC).", "r²SCAN+rVV10 potentials and edges of a bulk crystal in our DFT code (4 atoms): 5 s on 16 vCPUs (AMD EPYC).", "HSE06 band edges of a bulk crystal in our DFT code (4 atoms): 7 s on 16 vCPUs (AMD EPYC).", "r²SCAN+rVV10 potentials and edges of a bulk crystal in our DFT code (4 atoms): 2 s on 16 vCPUs (AMD EPYC).", "HSE06 band edges of a bulk crystal in our DFT code (4 atoms): 14 s on 16 vCPUs (AMD EPYC).", "r²SCAN+rVV10 relaxation of a slab in our DFT code, 3 runs (144 to 244 atoms): 1,686 to 8,746 s each on 16 vCPUs (AMD EPYC, Intel Xeon).", "r²SCAN+rVV10 single point of a slab in our DFT code, 3 runs (144 to 244 atoms): 261 to 1,594 s each on 16 vCPUs (AMD EPYC).", "r²SCAN+rVV10 relaxation of a slab in our DFT code, 2 runs (100 atoms): 41 to 162 s each on 16 vCPUs (AMD EPYC, Intel Xeon).", "r²SCAN+rVV10 single point of a slab in our DFT code, 2 runs (100 atoms): 42 to 73 s each on 16 vCPUs (Intel Xeon)."]}